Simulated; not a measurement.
{"formula": "Pb3P6O6N8", "space_group": "P-3", "property": "orbital make-up of the electronic states", "method": {"name": "r²SCAN, with Löwdin's projections of the states", "program": "our DFT code", "known_error": "In our tests on 61 crystals, our DFT code and VASP agreed within 0.05 eV on a centre and 1 point on a share nine times in ten, but another choice of orbitals often changes a share by 10 to 60% of itself, and typically moves a centre by 0.1 eV, or by 0.3 for an early metal's d and 0.7 for a metal's p."}, "notes": ["Our DFT code projects the states on free atoms' orbitals, made orthogonal by Löwdin's method, and our own script averages over energy, so counts and shares are approximate.", "A shell's centre is the mean energy of the middle 80% of its filled states, over all its element's atoms, and its marks are the means around their 10% and 90% points. Its count includes its share of the bonds, so a formally empty shell has one too.", "What a shell has below the lowest energy that is counted, as in the 2s bands of N, O and F, is left out, so its count can be short.", "Energies are from the valence-band top, and states are counted down to −12 eV, or −17 for Pb 6s. A shell may have gaps between its marks, so its centre is a mean and needn't be a level. Weight in a distant band can pull a mark far out, and the centre too.", "The shares of the highest filled and the lowest empty state are means over any states that are degenerate with them. Those within 0.3 eV can differ, since a flatter band nearby can outweigh that state.", "The rest of the states lies in shells that aren't named, such as most elements' outer s, or in no orbital, as between the atoms.", "These states are calculated without spin–orbit coupling, which would split Pb 6p.", "The remaining notes are on the crystal's structure and ground state.", "The gap in r²SCAN is typically 20 to 30% too narrow, by our tests.", "With spin–orbit coupling a gap in r²SCAN is usually too narrow, so it needn't be nearer the real one than the gap without."], "values": {"filled_shells": {"Pb 6s": {"electrons_per_atom": 2.0, "centre_eV": -6.17, "lower_mark_eV": -8.3, "upper_mark_eV": -1.8}, "Pb 6p": {"electrons_per_atom": 0.8, "centre_eV": -4.06, "lower_mark_eV": -6.7, "upper_mark_eV": -1.7}, "P 3p": {"electrons_per_atom": 1.3, "centre_eV": -6.82, "lower_mark_eV": -10.0, "upper_mark_eV": -3.1}, "O 2p": {"electrons_per_atom": 5.0, "centre_eV": -3.72, "lower_mark_eV": -6.8, "upper_mark_eV": -1.5}, "N 2p": {"electrons_per_atom": 4.4, "centre_eV": -3.84, "lower_mark_eV": -9.2, "upper_mark_eV": -0.9}}, "shares_within_0.3_eV_of_the_valence_band_top_percent": {"N 2p": 89, "O 2p": 4, "Pb 6s": 2, "P 3p": 1, "Pb 6p": 1, "the rest": 3}, "shares_within_0.3_eV_of_the_conduction_band_bottom_percent": {"Pb 6p": 79, "N 2p": 8, "O 2p": 3, "P 3p": 1, "the rest": 9}, "shares_of_the_highest_filled_state_percent": {"N 2p": 88, "O 2p": 6, "Pb 6s": 2, "Pb 6p": 1, "the rest": 3}, "shares_of_the_lowest_empty_state_percent": {"Pb 6p": 79, "N 2p": 6, "O 2p": 2, "P 3p": 1, "the rest": 12}}, "structure": {"cell": {"a": 7.348, "c": 6.094}, "sites": [["Pb", "1a", 0, 0, 0], ["Pb", "2d", "1/3", "2/3", 0.1154], ["P", "6g", 0.1779, 0.399, 0.6091], ["O", "6g", 0.0777, 0.365, 0.8368], ["N", "2d", "1/3", "2/3", 0.58], ["N", "6g", 0.0271, 0.3313, 0.398]], "relaxed_in": "r²SCAN", "starting_structure": "a guess, made by putting other elements into another crystal's structure, and relaxing or resizing it with learned potentials"}, "ground_state": {"method": "r²SCAN", "program": "our DFT code", "energy_above_hull_meV_per_atom": 0, "magnetic_order": "none"}, "run_times": {"this_property": ["Our DFT code, r²SCAN single point with density of states (23 atoms, 4×4×4 k-mesh, 9×9×9 k-mesh for the density of states): 41 s on 16 vCPUs (Intel Xeon)."]}}